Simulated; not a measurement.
{"title": "Electromigration barriers: the Mo vacancy in Mo3Si", "crystal": {"formula": "Mo3Si", "structure": "A15", "space group": "Pm-3n (223)", "r²SCAN conventional cell's edges in Å, and its angles": [4.884, 4.884, 4.884, 90.0, 90.0, 90.0]}, "method": "Plane-wave PAW DFT in our DFT code, in a periodic cell of 128 sites, at the perfect crystal's lattice at 0 K, with no spin–orbit coupling or zero-point energy. The learned potential PET-MAD proposed the starting structures, and gives none of the values. Structures and vibrations are r²SCAN's, without spin, with 0.25 eV of Gaussian smearing and k-points about 0.23 Å⁻¹ apart. Energies are single points on an interpolated mesh that is three times as fine, extrapolated from 0.15 eV of smearing to none, each with a search for lower electronic and magnetic states at 0.32 Å⁻¹. PBEsol and RPBE take those structures, scaled to their own volumes of the crystal. The smooth cutoff's middle is 450 eV in r²SCAN and 360 eV in the others. Each energy is corrected to zero pressure, by r²SCAN's stress and bulk modulus.", "lab_check": "This method missed its lab check. The main method differed from the measured values of 12 energies of vacancies' formation and migration by 12% on average; 5 elements' activation energies of self-diffusion by 3% on average; 5 elements' diffusion coefficients at high temperatures by a factor of 6.9 on average (all too low); 7 tracers' activation energies in compounds by 27% on average (5 too high); and 4 tracers' diffusion coefficients in compounds by a factor of 110 on average (all too low). Those are in Al, Co, Cu, Mo, MoSi2, Ni2Si, Ni3Al, NiAl, TiAl and W, and we found no firm value for Ru, Rh or Ir. Only the compounds' tracers were outside our limits. Compounds were taken as exactly stoichiometric, though a slight excess of one element can move their energies by more than these misses.", "our_tests": "In r²SCAN, in five or six crystals of high symmetry, cells of over twice the size moved 24 single defects' formation energies by 2% on average (0.13 eV at most), and 10 vacancies' barriers by 2% (0.08 eV). One of those cells' 9 searches for an interstitial missed its lowest form, by 0.2 eV. Denser k-points moved such energies by under 1% on average, and prefactors by up to threefold. A second search, on another potential, repeated 20 of 20 defects' barriers, and VASP's single points differed on 13 by under 1% on average (0.04 eV at most). A search can still miss a lower form or route. ", "about": "As this defect travels it carries 1 Mo atom the other way. A migration barrier is the highest saddle of the lowest route found on which the defect advances without end, over the lowest form that has the same atoms, which needn't lie on that route. How much it carries depends on its number too, so the activation energy adds its formation energy, with atoms taken from or given to the bulk. That is an effective energy at 300 °C, with the chemical potentials that the bulk's single defects set at the exact composition. Rates are from classical harmonic transition-state theory, with the forms in equilibrium with each other, and are poor for barriers under about 0.15 eV. All methods use r²SCAN's vibrations of all the free atoms, in which any mode under 1.0 THz counts as that, but for a saddle's unstable one. Diffusion is that of a walk on the listed hops. A hop with no prefactor of its own takes that of r²SCAN's limiting one, and a form with no vibrations of its own takes the entropy of r²SCAN's lowest. The walk's count of parallel paths can be threefold off. The temperatures stand for a working chip, an accelerated test and the hottest step in making its wiring, at zero pressure. The current's force isn't calculated here. Lengths are in Å, volumes in Å³, charges in e and moments in μB. Bader charges are rough, and are left out where the program found their basins unstable.", "search": {"about": "The potential tried hops of near atoms of either element into an empty site, and of two in a chain where one alone fell back. The defect had to stay within about 5 Å across, with at most three further misplaced atoms or empty sites. It sought no saddle over 7 eV. r²SCAN screened the likely hops by single points, and refined the lowest routes by climbing-image elastic bands.", "on the potential": {"forms": 6, "elastic bands": 6}, "in r²SCAN": {"single points": 2, "relaxations": 1, "elastic bands": 1}}, "effective formation energy of its lowest form, eV": {"r²SCAN": 2.03, "PBEsol": 2.13, "RPBE": 1.84, "spread": "0.29 eV, or 14% of their mean size"}, "supercell": [[9.7678, 9.7678, 0.0], [9.7678, 0.0, 9.7678], [9.7678, 0.0, -9.7678]], "perfect crystal, in r²SCAN": {"Si": {"mean Bader charge": -0.62, "mean Bader volume": 14.5}, "Mo": {"mean Bader charge": 0.21, "mean Bader volume": 14.6}}, "forms, with energies over each method's lowest": [{"form": 1, "energy, eV": {"r²SCAN": 0.0, "PBEsol": 0.0, "RPBE": 0.0}, "in r²SCAN": {"parts": [{"part": "Mo vacancy", "neighbours": {"Mo": "2 at 2.25, 8 at 3.00", "Si": "4 at 2.68"}, "neighbours in the perfect cell": {"Mo": "2 at 2.44, 8 at 2.99", "Si": "4 at 2.73"}, "neighbours' mean Bader charges": {"Mo": 0.22, "Si": -0.62}}], "structure": {"elements, in order": "Si32Mo95", "positions": [[12.1711, 2.442, -7.3667], [0.0003, 0.0384, 0.0404], [7.3439, 2.4419, -2.4688], [4.8841, -0.0009, -4.8847], [7.334, 2.4419, 2.4459], [4.8838, -0.0006, 0.0014], [17.1156, 2.4418, -2.4234], [4.8835, -0.0009, 4.8831], [17.0932, 7.3261, -7.3276], [4.8837, 4.8845, 0.0014], [12.1917, 2.442, -2.4688], [9.7677, 0.022, -4.9025], [12.2016, 2.442, 2.4461], [9.7677, 0.0081, -0.0041], [12.1878, 2.4421, 7.3444], [9.7678, 0.018, 4.9106], [12.2107, 7.3261, -2.4413], [9.7678, 4.862, -4.9023], [12.2104, 7.3262, 2.4403], [9.7678, 4.8758, -0.0042], [21.9785, 7.3257, -2.4413], [9.7679, 4.8659, 4.9106], [17.1324, 2.4416, 2.4015], [14.652, -0.0005, 0.0015], [17.0929, 7.3255, -2.4413], [14.6516, 4.8848, -4.8847], [17.0931, 7.3256, 2.4401], [14.6521, 4.8843, 0.0015], [17.0929, 7.326, 7.3265], [14.652, 4.8848, 4.8831], [21.9783, 7.3256, 2.4403], [19.5358, 4.8452, 0.0408], [9.7678, 2.4422, -6.2998], [21.9857, 3.6593, -0.0081], [2.4499, 1.2248, -0.0082], [3.6682, -0.0007, 2.4383], [10.9848, -0.0075, -7.318], [14.65, 2.4419, 6.1012], [4.8974, 2.442, -1.2224], [17.0879, 3.6669, 4.8602], [7.3201, 1.2169, -4.9077], [8.5477, 0.0045, -2.4544], [6.1071, 0.0029, -2.4427], [4.8898, 2.442, 1.2155], [14.6509, 2.4419, -6.1068], [7.3296, 3.6603, -0.006], [7.3296, 1.2237, -0.006], [8.5495, 0.0037, 2.4478], [6.1082, 0.002, 2.4435], [14.6535, 2.4419, -3.6667], [14.6383, 2.4419, -1.2224], [17.0983, 3.662, -4.8715], [7.3304, 1.2218, 4.8963], [8.5428, -0.0058, 7.3497], [15.871, 0.0006, -2.4413], [24.4197, 7.3259, 1.2208], [14.6519, 7.3258, -6.1046], [26.8609, 8.5414, 0.0035], [7.3279, 6.1017, -0.0017], [8.5496, 4.8801, 2.4477], [15.8762, 4.8818, -7.3243], [9.7678, 2.4419, -3.7833], [9.7678, 2.442, -1.2559], [12.2157, 3.667, -4.9077], [12.2155, 1.2171, -4.9077], [13.4284, 0.0029, -2.4426], [10.9878, 0.0045, -2.4544], [9.7678, 2.442, 1.2211], [9.7678, 2.442, 3.6981], [12.2061, 3.6603, -0.0059], [12.2059, 1.2238, -0.0059], [13.4274, 0.0021, 2.4436], [10.9861, 0.0038, 2.4478], [9.7678, 2.4419, 6.2254], [19.5357, 2.4417, -1.0259], [12.2052, 3.6622, 4.8964], [12.2052, 1.222, 4.8964], [3.6644, 0.0006, -2.4413], [10.9927, -0.0058, 7.3495], [19.5357, 7.3241, 6.1084], [9.7679, 7.3267, -1.2193], [21.9747, 8.5492, 4.8844], [12.2092, 6.1066, -4.8847], [13.4287, 4.881, -2.4426], [10.9881, 4.8794, -2.4544], [9.7679, 7.32, 1.2263], [19.5356, 7.3124, -6.1036], [12.2106, 8.5415, 0.0035], [12.2079, 6.1016, -0.0016], [13.4276, 4.8819, 2.4435], [10.9862, 4.8802, 2.4478], [19.5357, 7.3276, -3.6593], [19.5357, 7.3249, -1.2191], [21.9769, 8.5454, -4.8848], [12.2069, 6.1028, 4.8844], [13.4325, 4.8834, 7.3265], [20.7607, 4.8897, -2.4181], [14.6458, 2.4419, 1.2156], [14.6525, 2.4419, 3.6611], [17.086, 3.6587, -0.008], [17.0863, 1.2244, -0.0077], [8.5504, -0.0076, -7.3182], [15.8672, -0.0009, 2.4383], [14.6518, 7.3258, -3.6631], [14.6519, 7.3258, -1.2217], [17.0944, 8.5452, -4.8847], [17.0967, 6.1026, -4.8833], [18.3109, 4.8896, -2.418], [15.8713, 4.8831, -2.4411], [14.6518, 7.3259, 1.2208], [14.6518, 7.3259, 3.6633], [17.0958, 8.55, -0.0017], [17.0931, 6.1099, 0.0036], [18.3186, 4.8913, 2.4501], [15.8675, 4.8844, 2.4383], [14.6517, 7.3259, 6.1047], [24.4197, 7.326, -1.2217], [17.0966, 8.549, 4.8844], [17.0944, 6.1065, 4.8831], [8.5479, 4.8794, -2.4545], [15.875, 4.881, 7.3252], [19.5357, 7.3316, 1.2263], [19.5357, 7.3393, 3.6641], [21.9755, 8.5503, -0.0016], [21.9784, 6.1105, 0.0035], [13.4364, 4.8846, -7.3295], [20.7532, 4.8915, 2.4502]]}}}], "hops, with energies likewise": [{"hop": 1, "from form": 1, "to form": 1, "moves": ["Mo goes 2.05 Å along about ⟨001⟩, from Mo's site to Mo's site"], "saddle, eV": {"r²SCAN": 1.41, "PBEsol": 1.35, "RPBE": 1.27}, "r²SCAN Vineyard prefactor from form 1, THz": 17.0}], "directions": {"in any direction": {"the hops in one period of r²SCAN's route, each in some orientation and sense": [1, 1], "limiting hop": {"r²SCAN": 1, "PBEsol": 1, "RPBE": 1}, "migration barrier, eV": {"r²SCAN": 1.41, "PBEsol": 1.35, "RPBE": 1.27, "spread": "0.15 eV, or 11% of their mean size"}, "activation energy, with its formation, eV": {"r²SCAN": 3.44, "PBEsol": 3.48, "RPBE": 3.11, "spread": "0.37 eV, or 11% of their mean size"}, "r²SCAN migration volume": -0.6, "rates": {"r²SCAN unstable mode, i THz": 3.7, "r²SCAN Vineyard prefactor from form 1, in the fixed cell, THz": 17.0, "prefactor with thermal expansion, as used, THz": 13.0, "log10 of the passages over one such saddle each way, per second, over the number of defects in the lowest form": {"100 °C": {"r²SCAN": -6.0, "PBEsol": -5.1, "RPBE": -4.0, "spread": 2.0}, "300 °C": {"r²SCAN": 0.7, "PBEsol": 1.3, "RPBE": 2.0, "spread": 1.3}, "400 °C": {"r²SCAN": 2.5, "PBEsol": 3.0, "RPBE": 3.6, "spread": 1.1}}}, "log10 of the defect's own diffusion coefficient at 300 °C, in cm²/s": {"r²SCAN": -15.0, "PBEsol": -14.4, "RPBE": -13.7}, "limiting saddle, in r²SCAN": {"moving atoms": [{"element": "Mo", "off the straight line": 0.0, "neighbours": {"Si": "2 at 2.52", "Mo": "4 at 2.80"}, "Bader charge": 0.37, "Bader volume": 17.4}], "structure": {"elements, in order": "Si32Mo95", "positions": [[12.284, 2.4419, -7.3259], [0.0, 0.0224, 0.0331], [7.3527, 2.4419, -2.4834], [4.8936, 0.0037, -4.8849], [7.34, 2.4419, 2.442], [4.8742, 0.0037, 0.001], [17.1206, 2.442, -2.4005], [4.8742, 0.0037, 4.8829], [17.0887, 7.3028, -7.3259], [4.8742, 4.8802, 0.001], [12.1829, 2.442, -2.4834], [9.7679, 0.0225, -4.9171], [12.1957, 2.442, 2.442], [9.7679, 0.0244, -0.0255], [12.1829, 2.442, 7.3674], [9.7678, 0.0244, 4.9095], [12.2113, 7.3259, -2.442], [9.7679, 4.8614, -4.917], [12.2148, 7.3028, 2.4419], [9.7678, 4.8595, -0.0255], [21.9791, 7.3259, -2.442], [9.7678, 4.8595, 4.9095], [17.0195, 2.442, 2.4419], [14.6615, 0.0037, 0.001], [17.0923, 7.3259, -2.442], [14.6421, 4.8802, -4.8849], [17.0887, 7.3489, 2.442], [14.6615, 4.8802, 0.001], [17.0923, 7.3259, 7.3259], [14.6615, 4.8802, 4.8829], [21.9826, 7.349, 2.442], [19.5357, 4.8615, 0.0331], [9.7678, 2.4419, -7.3258], [21.9441, 3.6662, 0.0383], [2.4084, 1.2177, 0.0383], [3.6718, -0.0154, 2.442], [10.9918, -0.0765, -7.3259], [14.6524, 2.442, 6.104], [4.8833, 2.442, -1.2201], [17.1273, 3.6662, 4.8456], [7.3594, 1.2177, -4.9222], [8.5458, -0.005, -2.4705], [6.106, 0.0081, -2.4478], [4.8999, 2.442, 1.2146], [14.6677, 2.442, -6.0985], [7.3322, 3.6584, -0.0152], [7.3322, 1.2255, -0.0152], [8.551, 0.012, 2.442], [6.113, 0.0038, 2.442], [14.6511, 2.442, -3.6638], [14.6524, 2.442, -1.2201], [17.1, 3.6584, -4.8687], [7.3321, 1.2255, 4.8991], [8.5458, -0.0049, 7.3545], [15.8738, 0.0081, -2.4362], [24.4196, 7.3259, 1.2184], [14.6518, 7.3259, -6.1023], [26.8614, 8.5356, 0.0032], [7.3254, 6.0939, -0.0089], [8.551, 4.872, 2.442], [15.8809, 4.8801, -7.3259], [9.7678, 2.4419, -3.8681], [9.7678, 2.442, -1.3384], [12.1763, 3.6663, -4.9222], [12.1762, 1.2177, -4.9222], [13.4297, 0.0081, -2.4478], [10.9899, -0.005, -2.4705], [9.7678, 2.442, 1.2019], [9.7679, 2.442, 3.6821], [12.2035, 3.6584, -0.0152], [12.2035, 1.2255, -0.0152], [13.4226, 0.0038, 2.442], [10.9846, 0.012, 2.442], [9.7678, 2.442, 6.2223], [19.5357, 2.4419, -1.0156], [12.2035, 3.6584, 4.8991], [12.2036, 1.2255, 4.8991], [3.6618, 0.0081, -2.4362], [10.9899, -0.0049, 7.3544], [19.5357, 7.3283, 6.1051], [9.7678, 7.3235, -1.2212], [21.9781, 8.5579, 4.8928], [12.21, 6.1161, -4.8871], [13.4297, 4.8758, -2.4478], [10.9899, 4.8889, -2.4705], [9.7678, 7.2906, 1.2221], [19.5357, 7.2906, -6.106], [12.21, 8.5356, 0.0032], [12.2103, 6.0939, -0.0089], [13.4226, 4.8802, 2.4419], [10.9846, 4.872, 2.442], [19.5357, 7.3235, -3.6627], [19.5357, 7.3283, -1.2212], [21.9778, 8.5357, -4.8871], [12.2103, 6.0939, 4.8928], [13.4297, 4.8758, 7.3317], [20.7577, 4.8889, -2.4134], [14.6358, 2.442, 1.2146], [14.6359, 2.442, 3.6694], [17.1272, 3.6662, 0.0383], [17.1272, 1.2177, 0.0383], [8.5439, -0.0765, -7.3259], [15.8639, -0.0154, 2.442], [14.6518, 7.3259, -3.6635], [14.6518, 7.3259, -1.2204], [17.0936, 8.5356, -4.8871], [17.0933, 6.0939, -4.8751], [18.3136, 4.8889, -2.4134], [15.8738, 4.8758, -2.4362], [14.6518, 7.3259, 1.2184], [14.6518, 7.3259, 3.6655], [17.0933, 8.5579, -0.0089], [17.0935, 6.1161, 0.0032], [18.3118, 4.9604, 2.442], [15.8639, 4.8993, 2.442], [14.6518, 7.3259, 6.1043], [24.4196, 7.3259, -1.2204], [17.0932, 8.5578, 4.8928], [17.0936, 6.1161, 4.8807], [8.5458, 4.8889, -2.4705], [15.8738, 4.8758, 7.3201], [19.5357, 7.3612, 1.2221], [19.5357, 7.3612, 3.6618], [21.9781, 8.5579, -0.0089], [21.9778, 6.1161, 0.0032], [13.4396, 4.8993, -7.3259], [20.7596, 4.9604, 2.442]]}}}}, "for reference, copper's vacancy, calculated alike": {"migration barrier, eV": {"r²SCAN": 0.81, "PBEsol": 0.82, "RPBE": 0.69}, "activation energy, with its formation, eV": {"r²SCAN": 1.96, "PBEsol": 2.07, "RPBE": 1.68}}, "run_times": ["r²SCAN relaxation of the crystal, and its stresses in each functional, in our DFT code (8 atoms): 29 s on 16 vCPUs (AMD EPYC).", "r²SCAN relaxation in our DFT code (128 atoms): 15 s on 16 vCPUs (AMD EPYC).", "r²SCAN single point, with a search for lower electronic states, in our DFT code, 2 runs (127 to 128 atoms): 24 s each on one H200.", "PBEsol single point, with a search for lower electronic states, in our DFT code, 2 runs (127 to 128 atoms): 14 to 20 s each on one H200.", "RPBE single point, with a search for lower electronic states, in our DFT code, 2 runs (127 to 128 atoms): 16 to 20 s each on one H200.", "r²SCAN vibrations in our DFT code, 4 runs (127 to 128 atoms): 13 to 207 s each on one H200.", "search for forms and paths on a learned potential (127 atoms): 311 s on 16 vCPUs (AMD EPYC).", "r²SCAN single points on proposed structures in our DFT code (127 atoms): 202 s on 16 vCPUs (Intel Xeon).", "r²SCAN relaxation in our DFT code (127 atoms): 12 s on one H200.", "r²SCAN climbing-image elastic band in our DFT code (127 atoms): 830 s on 16 vCPUs (AMD EPYC).", "r²SCAN single point, with a search for lower electronic states, in our DFT code (127 atoms): 596 s on 16 vCPUs (AMD EPYC).", "PBEsol single point, with a search for lower electronic states, in our DFT code (127 atoms): 263 s on 16 vCPUs (AMD EPYC).", "RPBE single point, with a search for lower electronic states, in our DFT code (127 atoms): 311 s on 16 vCPUs (AMD EPYC)."]}